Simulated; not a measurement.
{"reaction": "SiCl4 + AlI3 → SiCl3I + AlClI2", "what": "Exchange of ligands in the gas: Cl on Si changes places with I on the Al of AlI3.", "about": "One reaction of two uncharged molecules in the gas. The first is a precursor for atomic layer or chemical vapour deposition, a fragment of one or the product of its earlier exchanges, and the other a co-reactant, etchant, by-product or radical that it may meet. Such reactions run where doses overlap, and are only analogues of those on a surface. The reaction was listed by rule, so the same pair may react faster in another way, and its molecules may never have been made. Each is taken as a monomer, though some, such as BH3 and many of Al's, dimerise. Formulas show which atoms are joined, and no multiple bonds.", "method": {"program": "PySCF 2.15.1, in Gaussian basis sets with density fitting. Elements beyond Kr have scalar-relativistic core potentials, and lighter ones no relativity.", "search": "The learned potential OrbMol-v2 searched each molecule's shapes, conformers and spins. It sought the path from random guesses with the bonds half made, and by drawing the free molecules together, and followed each saddle down on both sides. Isomers of one complex are taken to interconvert freely.", "structures": "The lowest few forms of each molecule and the lowest path's saddles were relaxed in ωB97X-D3(BJ), in def2-TZVP with def2-SVP on C and H. So were that path's intermediates, and the reactants' complex and the deepest one where the potential binds them by over 34 kJ/mol, in one whole spin. That functional also gave the harmonic vibrations (by finite differences), the dipoles, the Mayer bond orders and the Hirshfeld charges, whose free atoms are spherical, spin-restricted Hartree–Fock ones.", "energies": "Single points on those structures in def2-TZVPD, with no counterpoise correction. ωB97M-V is the main method, and each molecule has the spin that is lowest in it. Open shells are unrestricted, and so is a singlet saddle, pair's complex or molecule with a partly filled d shell, where ωB97X-D3(BJ) finds that lower. Those states were tested for stability only in that functional, from which the others start. The d⁰ molecules of Cr, Ru and Os were tested too, unless a doubt says otherwise, but are taken as open shells only where all four functionals prefer that by 8 kJ/mol or more, since exact exchange favours it. Other singlet molecules are restricted and untested. r²SCAN has no exact exchange, and usually puts barriers too low. Spin–orbit coupling is left out, but for the levels of free O, OH and halogen atoms, which are from separate first-order PBE0 runs in our DFT code.", "CCSD(T)": "On restricted Hartree–Fock orbitals with a frozen core, in def2-TZVPP, plus MP2's change on going to def2-QZVPP. It isn't extrapolated to a complete basis. Transition metals' outer s and p shells, and the d shells of Ga to Br and In to I, are correlated in these valence bases with no counterpoise correction, which overbinds their saddles and complexes (by up to 26 kJ/mol, or 39%, in a few tests in MP2).", "thermal_terms": "Ideal gases at 1 bar, of rigid rotors with unscaled harmonic vibrations, each in one conformer. The entropy of modes under about 100 cm⁻¹ is damped by Grimme's formula. All the methods share these terms.", "rates": "Transition-state theory from the free reactants over each saddle, with Eckart's tunnelling. That is in series with their meeting, as hard spheres 5 Å across, and with the products' parting, by detailed balance with such a meeting (or for a single product, with its falling apart at kT/h). They're forward rates, in the limit of high pressure, with any complex in a steady state. An error of 10 kJ/mol changes one eightfold at 300 °C. The shared entropies' error can be tenfold too, and isn't in the spread."}, "known_errors": ["Against measurements on small molecules, ωB97M-V missed three of our five marks. Its reaction enthalpies are off by 7 kJ/mol on average (8%) in 27 cases with no transition metal, which passed, and by 20 (24%) in 14 with one, which missed. Its 16 rates of abstraction are off threefold on average, which passed. Its 12 other rates are off twentyfold, and their changes between like cases by 106%, which missed. The worst are its only two of transition metals: Ti(NMe2)4 with NH3 is ten million times too slow, for no known reason, and Fe(CO)4 with H2, which changes spin, 20,000 times too fast. Its 20 activation energies are off by 7 kJ/mol (42%), which missed. In that order CCSD(T), which lacks that Ti case, is off by 6%, 16%, elevenfold, eightfold and 21%. Four more cases have no calculated rate. Nearly all the rates are of silanes and germanes, and none is of Mo, W, Ru, Rh or Ir, nor of an exchange between centres, a silylation, an addition to an oxo or a transfer of O.", "In 47 random cases with a rate, most of them small, a separate search from other random starts gave one over ten times higher in 1 (2%), by 300,000 times, and over ten times lower in 2.", "DFT refines only the potential's lowest saddle for a stage, unless that fails. "], "molecules": {"SiCl4": {"spin": "singlet", "reacting_bonds": ["Si–Cl 2.02 Å, order 1.25"], "charges_e": ["Si +0.34"], "dipole_D": 0.01, "symmetry_number": 12}, "AlI3": {"spin": "singlet", "reacting_bonds": ["Al–I 2.43 Å, order 1.29"], "charges_e": ["Al +0.35"], "dipole_D": 0.01, "symmetry_number": 6}, "SiCl3I": {"spin": "singlet", "reacting_bonds": ["Si–I 2.39 Å, order 1.24"], "charges_e": ["Si +0.29"], "dipole_D": 0.48, "symmetry_number": 3}, "AlClI2": {"spin": "singlet", "reacting_bonds": ["Al–Cl 2.07 Å, order 1.26"], "charges_e": ["Al +0.41"], "dipole_D": 0.55, "symmetry_number": 2}}, "reaction_enthalpy_at_298_K_kJ_mol": {"ωB97M-V": 9.9, "PW6B95-D3(BJ)": 10.0, "PBE0-D3(BJ)": 10.1, "r²SCAN-D4": 9.6, "CCSD(T)": 10.2, "range": "0.6 kJ/mol, 6% of their mean size", "signs": "agree"}, "of_which_zero_point_kJ_mol": -0.5, "reaction_entropy_at_298_K_J_mol_K": 24.3, "ωB97M-V_reaction_free_energy_at_1_bar_kJ_mol": {"100 °C": 0.8, "200 °C": -1.7, "300 °C": -4.3, "400 °C": -6.9}, "paths": [{"whole_spin": "singlet", "tries": 192, "path": "The lowest found. A lower one may exist.", "stages": [{"saddle_between": "the reactants' complex and the products' complex, by descents in DFT", "imaginary_mode_cm-1": "77i", "enthalpy_over_the_free_reactants_at_298_K_kJ_mol": {"ωB97M-V": 73.2, "PW6B95-D3(BJ)": 61.4, "PBE0-D3(BJ)": 60.8, "r²SCAN-D4": 73.8, "CCSD(T)": 78.6, "range": "17.8 kJ/mol, 26% of their mean size", "signs": "agree"}, "of_which_zero_point_kJ_mol": 1.2, "entropy_at_298_K_J_mol_K": -171.0, "parting": ["Si–Cl 2.32 Å, order 0.70", "Al–I 2.56 Å, order 0.79"], "forming": ["Si–I 2.72 Å, order 0.70", "Al–Cl 2.26 Å, order 0.70"], "charge_on_the_first_reactants_atoms_e": 0.0, "structure_Å": "Cl 0.00 0.00 0.00; Si 1.89 0.41 -0.72; Cl 3.78 -0.38 -1.81; Cl 2.68 2.01 0.23; Cl 1.28 1.02 -2.59; Al 4.95 -1.29 -0.09; I 2.69 -1.45 1.10; I 5.83 -3.46 -0.77; I 6.42 0.38 0.90"}], "lowest_complexes_found": [{"what": "the products' complex", "enthalpy_over_the_free_reactants_at_298_K_kJ_mol": {"ωB97M-V": -19.9, "PW6B95-D3(BJ)": -26.3, "PBE0-D3(BJ)": -25.7, "r²SCAN-D4": -15.5, "range": "10.8 kJ/mol, 49% of their mean size", "signs": "agree"}, "entropy_at_298_K_J_mol_K": -145.6, "parting": ["Si–Cl 3.84 Å, order 0.00", "Al–I 2.78 Å, order 0.46"], "forming": ["Si–I 2.44 Å, order 1.05", "Al–Cl 2.10 Å, order 1.18"], "charge_on_the_first_reactants_atoms_e": -0.07}]}], "rates": {"°C": [100, 200, 300, 400], "log10_rate_constant_cm3_per_molecule_and_s": {"ωB97M-V": [-25.7, -23.5, -22.0, -20.9], "PW6B95-D3(BJ)": [-24.1, -22.2, -20.9, -20.0], "PBE0-D3(BJ)": [-24.0, -22.1, -20.9, -20.0], "r²SCAN-D4": [-25.8, -23.5, -22.0, -21.0], "CCSD(T)": [-26.5, -24.1, -22.5, -21.3], "range": [2.5, 2.0, 1.6, 1.3]}, "ωB97M-V_log10_chance_per_collision": [-16.0, -13.8, -12.4, -11.4], "ωB97M-V_limited_at_300_°C_by": "a saddle", "ωB97M-V_tunnelling_factor_at_the_highest_saddle": [1.0, 1.0, 1.0, 1.0]}, "run_times": ["search over shapes, conformers and spins, with the learned potential OrbMol-v2, 4 runs (4 to 5 atoms): 10 to 14 s each on 4 vCPUs (AMD EPYC, Intel Xeon).", "ωB97X-D3(BJ) relaxations and vibrations, and single points in four functionals, in PySCF, 4 runs (4 to 5 atoms): 91 to 157 s each on 8 vCPUs (AMD EPYC).", "search for a reaction's path, with the learned potential OrbMol-v2, 2 runs (9 atoms): 140 to 423 s each on 16 vCPUs (AMD EPYC).", "ωB97X-D3(BJ) saddle search and vibrations, and single points in four functionals, in PySCF (9 atoms): 3,457 s on 16 vCPUs (Intel Xeon).", "ωB97X-D3(BJ) relaxation of a complex, its vibrations, and single points in four functionals, in PySCF (9 atoms): 1,499 s on 16 vCPUs (AMD EPYC).", "CCSD(T) in a triple-zeta basis, and MP2 in that and a quadruple-zeta one, in PySCF (9 atoms): 4,331 s on 32 vCPUs (Intel Xeon).", "CCSD(T) in a triple-zeta basis, and MP2 in that and a quadruple-zeta one, in PySCF, 4 runs (4 to 5 atoms): 164 to 537 s each on 8 vCPUs (AMD EPYC)."]}